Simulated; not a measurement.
{"material": "Fm-3m Mg₂Ge(111) on I-42d CuPN₂(100)", "family": "junctions of semiconductors and insulators", "design": {"substrate": "CuPN2", "film": "Mg2Ge", "fit": 1}, "method": "One abrupt interface between two stoichiometric slabs in vacuum, at 0 K, with the film strained to the substrate. Indices are on the axes of each space group's standard setting. Each crystal was relaxed beforehand in r²SCAN+rVV10 in VASP. The learned potential PET-MAD ranked its faces and endings, and with D3 chose the arrangement, and but for magnetic metals and some other magnets set the film's thinning and inner displacements and each slab's far face, which DFT holds as they are. r²SCAN+rVV10 in our DFT code (PAW, 480 eV, dipole correction) relaxed up to 6 Å on each side of the interface, and the same atoms of each slab alone, for up to three pairs of endings. The values are those of the pair with the highest work of separation less the cost of its two cuts, which is the potential's less what the bare slabs gain in DFT. Band edges are those of the unstrained bulk crystals in HSE06, plus any spin–orbit shift from r²SCAN in VASP, lined up by the atoms' potentials in each slab's middle, and followed to the interface along any field there.", "check_against_measurements": {"summary": "The valence offsets were compared with published measurements on 103 pairs, whatever face was measured, and the conduction offsets on 40, many of them derived from measured gaps. They were 0.91 and 0.93 eV off (root mean square). Half of the valence offsets were within 0.38 eV, but 19 missed by over 1 eV, and the worst by 3.9 eV. Sorted afterwards, those with a face that is said to be made neutral by a partly filled plane, or with a warning of a field, did no better than predicting no change, and those with a gap of over 6 eV were about 1.2 eV off. The work and the dipole are unchecked. About a fifth of the library was added after this comparison: most of its magnets, ordered alloys and semimetals, every crystal of over 24 atoms, and those with Pr, Nd or a noble gas.", "properties": {"valence offset": {"bar": "missed, with a mean error in a change of 0.92 eV, against a bar of 0.35 and 1.76 for predicting no change", "least_change_taken_as_resolved": "0.95 eV"}, "conduction offset": {"bar": "missed, with a mean error in a change of 0.70 eV, against a bar of 0.35 and 1.42 for predicting no change", "least_change_taken_as_resolved": "0.95 eV"}}}, "warnings": ["Nothing tests how far the two crystals would react in time, or whether this interface could be grown. Other faces, endings or oxygen contents can give very different values."], "caution": "Some of these results are doubtful; see the notes after them.", "substrate": {"formula": "CuPN2", "space_group": "I-42d", "lattice_lengths_A": [4.45, 4.45, 7.667], "face": "(100)", "cells_in_the_ending": 1, "outer_planes_before_relaxing": "CuP, N at 0.7 Å, N₂ at 1.1 Å, N at 1.5 Å (the cut goes through a plane of Cu₂P₂, and leaves it partly filled, with CuP)", "on_the_relaxed_bare_face": "each element's outermost atom lies at a depth of 0.0 Å for P, 0.6 Å for N and 0.7 Å for Cu", "hse06_gap_eV": 3.29, "r2scan_rvv10_gap_without_spin_orbit_coupling_eV": 2.12, "spin_orbit_coupling_included": true, "bare_ionisation_energy_eV": 6.37, "bare_electron_affinity_eV": 3.08}, "film": {"formula": "Mg2Ge", "space_group": "Fm-3m", "lattice_lengths_A": [6.343, 6.343, 6.343], "face": "(111)", "cells_in_the_ending": 1, "outer_planes_before_relaxing": "Mg, Ge at 0.9 Å, Mg at 1.8 Å", "on_the_relaxed_bare_face": "each element's outermost atom lies at a depth of 0.0 Å for Mg and 0.7 Å for Ge", "note": "The lattice lengths are the unstrained crystal's, and the bare levels the strained film's.", "hse06_gap_eV": 0.42, "r2scan_rvv10_gap_without_spin_orbit_coupling_eV": 0.39, "spin_orbit_coupling_included": true, "bare_ionisation_energy_eV": 3.22, "bare_electron_affinity_eV": 2.8}, "fit": "2 cells of Mg₂Ge(111) on 1 of CuPN₂(100), with [10-1] along [010], in 34.1 Å² and 106 atoms; the film is strained by −0.8% and −1.3% in the plane and +0.6% along its normal", "values": {"valence_offset_eV": 1.17, "conduction_offset_eV": -1.7, "work_of_separation_J_per_m2": 2.67, "shortest_distance_across_A": 2.0, "interface_dipole_eV": -1.98, "alignment": "straddling (type I), with the lower conduction edge in Mg₂Ge and the higher valence edge in Mg₂Ge"}, "standard_errors": {}, "definitions": {"valence_offset_eV": "The film's valence edge less the substrate's.", "conduction_offset_eV": "The film's conduction edge less the substrate's.", "work_of_separation_J_per_m2": "The energy to part the interface into two relaxed slabs, with the film still strained.", "shortest_distance_across_A": "The shortest distance between an atom of the substrate and one of the film.", "interface_dipole_eV": "How far joining raises the film's levels against the substrate's, from where a common vacuum level puts them."}, "search": ["the learned potential PET-MAD, with D3's dispersion, relaxed 32 placings, and has a work of separation of 2.80 J/m² for this one", "CuPN₂ ends, before relaxing and in one cell of its face, in CuP, N at 0.7 Å, N₂ at 1.1 Å, N at 1.5 Å (the cut goes through a plane of Cu₂P₂, and leaves it partly filled, with CuP)", "Mg₂Ge ends, before relaxing and in one cell of its face, in Mg, Ge at 0.9 Å, Mg at 1.8 Å"], "other_endings": [], "bonding": "shortest distance across 2.00 Å (Mg–N, the film's atom first); contacts within 1.17 times their covalent radii and 0.7 Å of both atoms' shortest: Mg–N 11.7 per nm² at 2.00–2.10 Å, Ge–Cu 2.9 per nm² at 2.35 Å, Ge–P 2.9 per nm² at 2.36 Å, Mg–P 2.9 per nm² at 2.70 Å, Mg–Cu 2.9 per nm² at 2.93 Å", "structure": {"cell_A": [[4.45, 0.0, 0.0], [0.0, 7.667, 0.0], [0.0, 0.0, 56.0]], "symbols": "Cu P N N N N Cu Cu P P N N N N Cu Cu P P N N N N Cu Cu P P N N N N Cu Cu P P N N N N Cu Cu P P N N N N Cu Cu P P N N N N Cu Cu P P N N N N Cu P Mg Ge Mg Mg Ge Mg Mg Ge Mg Mg Ge Mg Mg Ge Mg Mg Ge Mg Mg Ge Mg Mg Ge Mg Mg Ge Mg Mg Ge Mg Mg Ge Mg Mg Ge Mg Mg Ge Mg Mg Ge Mg", "substrate_atoms": 64, "positions_from_the_learned_potential_A": [[3.82, 0.85, 7.38], [0.56, 3.77, 6.75], [3.85, 2.81, 7.37], [0.88, 5.03, 7.79], [1.56, 0.78, 7.77], [3.41, 6.77, 8.28], [2.5, 3.93, 8.11], [0.78, 2.26, 8.74], [2.21, 7.64, 9.0], [0.06, 5.79, 8.97], [1.16, 6.66, 9.85], [2.99, 0.95, 10.12], [3.72, 4.75, 10.01], [1.14, 2.89, 10.5], [0.01, 0.05, 11.16], [2.28, 5.67, 11.18], [4.45, 3.83, 11.16], [2.26, 1.92, 11.18], [3.35, 2.89, 11.95], [0.74, 4.79, 12.29], [1.49, 0.96, 12.29], [3.34, 6.71, 12.67], [2.22, 3.83, 13.4], [4.45, 1.92, 13.4], [2.22, 0.0, 13.4], [4.45, 5.75, 13.4], [1.11, 6.71, 14.14], [2.96, 0.96, 14.52], [3.71, 4.79, 14.52], [1.11, 2.88, 14.89], [4.45, 0.0, 15.63], [2.22, 5.75, 15.63], [4.45, 3.83, 15.63], [2.22, 1.92, 15.63], [3.34, 2.88, 16.36], [0.74, 4.79, 16.74], [1.49, 0.96, 16.74], [3.34, 6.71, 17.12], [2.22, 3.83, 17.85], [4.45, 1.92, 17.85], [2.22, 0.0, 17.85], [4.45, 5.75, 17.85], [1.11, 6.71, 18.59], [2.96, 0.96, 18.97], [3.71, 4.79, 18.97], [1.12, 2.88, 19.31], [0.04, 0.06, 20.03], [2.18, 5.69, 20.06], [0.0, 3.82, 20.08], [2.22, 1.93, 20.08], [3.34, 2.87, 20.83], [0.75, 4.76, 21.2], [1.47, 0.99, 21.17], [3.34, 6.74, 21.36], [2.28, 3.84, 22.53], [4.37, 2.03, 22.46], [2.23, 7.62, 22.2], [4.38, 5.77, 22.23], [1.08, 6.72, 22.91], [3.03, 0.73, 23.41], [3.61, 5.04, 23.4], [1.25, 2.72, 23.72], [2.27, 5.61, 24.69], [1.99, 1.55, 24.53], [3.11, 4.59, 49.25], [3.11, 2.03, 48.52], [0.89, 3.31, 47.52], [3.12, 2.03, 45.72], [0.89, 3.31, 44.77], [3.12, 4.59, 43.86], [0.89, 3.31, 42.03], [3.11, 4.59, 41.1], [3.12, 2.03, 40.18], [3.11, 4.59, 38.34], [3.11, 2.03, 37.42], [0.89, 3.31, 36.49], [3.11, 2.03, 34.66], [0.89, 3.31, 33.73], [3.12, 4.59, 32.81], [0.89, 3.31, 30.97], [3.11, 4.57, 30.08], [3.11, 2.02, 29.1], [3.05, 4.64, 27.26], [3.36, 2.09, 26.4], [0.11, 3.93, 24.8], [0.89, 0.76, 49.25], [0.89, 5.87, 48.52], [3.12, 7.14, 47.52], [0.89, 5.87, 45.72], [3.11, 7.14, 44.77], [0.89, 0.75, 43.86], [3.11, 7.14, 42.03], [0.89, 0.75, 41.1], [0.89, 5.86, 40.18], [0.89, 0.75, 38.34], [0.89, 5.86, 37.42], [3.12, 7.14, 36.49], [0.89, 5.86, 34.66], [3.11, 7.14, 33.73], [0.89, 0.75, 32.81], [3.11, 7.14, 30.97], [0.89, 0.76, 30.05], [0.89, 5.87, 29.14], [1.1, 0.74, 27.16], [0.86, 5.85, 26.53], [0.0, 7.43, 24.59]], "relaxed_positions_A": [[3.82, 0.85, 7.38], [0.56, 3.77, 6.75], [3.85, 2.81, 7.37], [0.88, 5.03, 7.79], [1.56, 0.78, 7.77], [3.41, 6.77, 8.28], [2.5, 3.93, 8.11], [0.78, 2.26, 8.74], [2.21, 7.64, 9.0], [0.06, 5.79, 8.97], [1.16, 6.66, 9.85], [2.99, 0.95, 10.12], [3.72, 4.75, 10.01], [1.14, 2.89, 10.5], [0.01, 0.05, 11.16], [2.28, 5.67, 11.18], [4.45, 3.83, 11.16], [2.26, 1.92, 11.18], [3.35, 2.89, 11.95], [0.74, 4.79, 12.29], [1.49, 0.96, 12.29], [3.34, 6.71, 12.67], [2.22, 3.83, 13.4], [4.45, 1.92, 13.4], [2.22, 0.0, 13.4], [4.45, 5.75, 13.4], [1.11, 6.71, 14.14], [2.96, 0.96, 14.52], [3.71, 4.79, 14.52], [1.11, 2.88, 14.89], [4.45, 0.0, 15.63], [2.22, 5.75, 15.63], [4.45, 3.83, 15.63], [2.22, 1.92, 15.63], [3.34, 2.88, 16.36], [0.74, 4.79, 16.74], [1.49, 0.96, 16.74], [3.34, 6.71, 17.12], [2.22, 3.83, 17.85], [4.45, 1.92, 17.85], [2.22, 0.0, 17.85], [4.45, 5.75, 17.85], [1.11, 6.71, 18.59], [2.96, 0.96, 18.97], [3.71, 4.79, 18.97], [1.12, 2.88, 19.33], [0.04, 0.05, 20.05], [2.17, 5.7, 20.06], [0.0, 3.83, 20.08], [2.23, 1.92, 20.08], [3.35, 2.87, 20.85], [0.73, 4.76, 21.21], [1.48, 0.99, 21.2], [3.33, 6.73, 21.4], [2.23, 3.81, 22.52], [4.4, 2.1, 22.47], [2.23, 7.62, 22.23], [4.38, 5.76, 22.26], [1.07, 6.73, 22.96], [3.04, 0.76, 23.44], [3.6, 4.99, 23.42], [1.24, 2.71, 23.81], [2.26, 5.6, 24.68], [2.03, 1.55, 24.58], [3.13, 4.61, 49.35], [3.13, 2.05, 48.62], [0.91, 3.33, 47.62], [3.13, 2.05, 45.82], [0.9, 3.33, 44.87], [3.13, 4.6, 43.96], [0.9, 3.33, 42.13], [3.13, 4.6, 41.2], [3.13, 2.05, 40.27], [3.13, 4.6, 38.44], [3.13, 2.05, 37.51], [0.9, 3.32, 36.59], [3.13, 2.05, 34.75], [0.9, 3.32, 33.83], [3.13, 4.6, 32.9], [0.9, 3.33, 31.07], [3.13, 4.59, 30.14], [3.11, 2.04, 29.21], [3.08, 4.71, 27.35], [3.3, 2.14, 26.48], [0.08, 3.94, 24.88], [0.9, 0.77, 49.35], [0.9, 5.88, 48.62], [3.13, 7.16, 47.62], [0.9, 5.88, 45.82], [3.13, 7.16, 44.87], [0.9, 0.77, 43.96], [3.13, 7.16, 42.13], [0.9, 0.77, 41.2], [0.9, 5.88, 40.27], [0.9, 0.77, 38.44], [0.9, 5.88, 37.51], [3.13, 7.16, 36.59], [0.9, 5.88, 34.75], [3.13, 7.16, 33.83], [0.9, 0.77, 32.9], [3.13, 7.16, 31.07], [0.89, 0.78, 30.13], [0.9, 5.88, 29.23], [1.06, 0.77, 27.3], [0.89, 5.89, 26.57], [0.0, 7.44, 24.62]], "largest_force_eV_per_A": 0.02}, "notes_on_the_results": {"known_limit": "Our DFT code often warns that a k-mesh, which is shifted off Γ, lacks the crystal's symmetry. For 107 bulk crystals with that warning, the HSE06 gaps were within 0.1 eV of VASP's. Its effect on the slabs is untested. ", "warnings": ["In the slab of CuPN₂, the elements' potentials have shifted from the bulk's by amounts that differ by 0.26 eV, and their mean places its edges.", "Alone, the slab of CuPN₂ has states deep in its gap, as a face that isn't fully reconstructed does. Its bare levels, the dipole and the work may therefore be far from a real surface's, and so may the line-up where the crystals hardly bond.", "The joined cell has next to no gap in r²SCAN, so the offsets depend on how the states there are filled.", "The joined cell has rearranged, moving an atom of Mg in Mg₂Ge by 1.6 Å, and another search could end elsewhere.", "Alone, the slab of CuPN₂ has rearranged, moving an atom of Cu by 1.3 Å. Its bare levels are that slab's, and the work is measured against it."]}, "run_times": ["structure search with the learned potential PET-MAD and D3 (106 atoms): 172 s on 16 vCPUs (AMD EPYC).", "r²SCAN+rVV10 potentials and edges of a bulk crystal in our DFT code, 2 runs (3 to 8 atoms): 4 to 6 s each on 16 vCPUs (AMD EPYC).", "HSE06 band edges of a bulk crystal in our DFT code, 2 runs (3 to 8 atoms): 8 to 9 s each on 16 vCPUs (AMD EPYC).", "r²SCAN+rVV10 relaxation of a slab in our DFT code, 3 runs (42 to 106 atoms): 59 to 176 s each on 16 vCPUs (Intel Xeon).", "r²SCAN+rVV10 single point of a slab in our DFT code, 3 runs (42 to 106 atoms): 32 to 185 s each on 16 vCPUs (Intel Xeon)."]}